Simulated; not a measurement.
{"formula": "LaCmO2Br2", "space_group": "P4mm", "property": "effective masses", "method": {"name": "r²SCAN+rVV10 without spin–orbit coupling or phonons, as the bare bands' conductivity masses, averaged over each edge's carriers at 300 K", "program": "The DFT code and BoltzTraP2 26.3.1"}, "notes": ["A carrier's mass is the harmonic mean over directions.", "The distance to the next band is the least at one k-point, among the states within 0.1 eV of the edge.", "The moments are held in their order, which a real crystal may have lost at 300 K. Another order, even of nearly the same energy, can halve or double a heavy mass.", "In reality an actinide's 5f bands are much changed by spin–orbit coupling and by correlation, which are left out, so the figures for any edge that is made of them are only a rough guide.", "The remaining notes are on the crystal's structure and ground state.", "Nearly all the compounds of Cm from which the hull is built are copies of like elements' compounds, so a missing competing phase is likelier than usual.", "The gap in r²SCAN+rVV10 is typically 20 to 30% too narrow, by our tests.", "With spin–orbit coupling a gap in r²SCAN+rVV10 is usually too narrow, so it needn't be nearer the real one than the gap without.", "r²SCAN+rVV10 can choose the wrong magnetic order, or give one to a crystal that really has none."], "caution": "Some of these results are doubtful; see the notes after them.", "values": {"electron_mass_mₑ": 1.1, "electron_masses_by_direction_mₑ": {"in the ab plane": 0.92, "along c": 2.3}, "electron_density_of_states_mass_mₑ": 1.1, "effective_density_of_conduction_states_at_300_K_per_cm3": 2.9e+19, "distance_to_the_next_conduction_band_of_its_spin_eV": 0.06, "hole_mass_mₑ": 8.0, "hole_masses_by_direction_mₑ": {"in the ab plane": 6.0, "along c": 23}, "hole_density_of_states_mass_mₑ": 18, "effective_density_of_valence_states_at_300_K_per_cm3": 1.9e+21, "distance_to_the_next_valence_band_of_its_spin_eV": 0.0}, "structure": {"cell": {"a": 4.061, "c": 7.495}, "sites": [["La", "1a", 0, 0, 0], ["Cm", "1b", 0.5, 0.5, 0.3187], ["O", "2c", 0.5, 0, 0.1648], ["Br", "1a", 0, 0, 0.5183], ["Br", "1b", 0.5, 0.5, 0.7986]], "relaxed_in": "r²SCAN+rVV10", "starting_structure": "a guess, made by putting other elements into another crystal's structure, with its cell estimated from like compounds, by learned potentials and a fit to DFT's volumes"}, "ground_state": {"method": "r²SCAN+rVV10", "program": "dft", "energy_above_hull_meV_per_atom": 9, "magnetic_order": "antiferromagnetic"}, "notes_on_the_results": {"notes": ["HSE06 puts a band edge in another valley, so the masses may differ from these.", "The magnetic cell is twice as large as the crystal's primitive cell. That folds the bands, so the next band can be the same one, brought from another wavevector.", "The remaining notes are on the crystal's structure and ground state.", "The crystal's relaxation moved far from the starting structure.", "The crystal's strongest bonds, judged by their lengths, formed layers before its relaxation, and now form a three-dimensional network."], "on_the_method": {"known_error": "We have no test on magnets or on bands as narrow as its holes', whose masses depend strongly on the functional, and whose real carriers often hop as small polarons."}}, "run_times": {"this_property": ["r²SCAN+rVV10 single point with band energies, 5 runs (12 atoms, 147 k-points, spin-polarised): from 54 s (bands at 27 k-points) to 3.0 min (bands at 320 k-points) on 16 vCPUs (Intel Xeon), summing to 10 min.", "BoltzTraP2, band interpolation and Boltzmann transport (12 atoms, 30 bands, 408 irreducible k-points): 11 s on 4 vCPUs (AMD EPYC).", "Together these used 2.7 vCPU-hours."]}}